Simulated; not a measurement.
{"reaction": "MoO2I2 + N2H4 → MoO(NH2NH)(OH)I2", "what": "Addition in the gas: the H–NH2NH bond of N2H4 adds across Mo=O, with NH2NH going to Mo.", "about": "One reaction of two uncharged molecules in the gas. The first is a precursor for atomic layer or chemical vapour deposition, a fragment of one or the product of its earlier exchanges, and the other a co-reactant, etchant, by-product or radical that it may meet. Such reactions run where doses overlap, and are only analogues of those on a surface. The reaction was listed by rule, so the same pair may react faster in another way, and its molecules may never have been made. Each is taken as a monomer, though some, such as BH3 and many of Al's, dimerise. Formulas show which atoms are joined, and no multiple bonds.", "method": {"program": "PySCF 2.15.1, in Gaussian basis sets with density fitting. Elements beyond Kr have scalar-relativistic core potentials, and lighter ones no relativity.", "search": "The learned potential OrbMol-v2 searched each molecule's shapes, conformers and spins. It sought the path from random guesses with the bonds half made, and by drawing the free molecules together, and followed each saddle down on both sides. Isomers of one complex are taken to interconvert freely.", "structures": "The lowest few forms of each molecule and the lowest path's saddles were relaxed in ωB97X-D3(BJ), in def2-TZVP with def2-SVP on C and H. So were that path's intermediates, and the reactants' complex and the deepest one where the potential binds them by over 34 kJ/mol, in one whole spin. That functional also gave the harmonic vibrations (by finite differences), the dipoles, the Mayer bond orders and the Hirshfeld charges, whose free atoms are spherical, spin-restricted Hartree–Fock ones.", "energies": "Single points on those structures in def2-TZVPD, with no counterpoise correction. ωB97M-V is the main method, and each molecule has the spin that is lowest in it. Open shells are unrestricted, and so is a singlet saddle, pair's complex or molecule with a partly filled d shell, where ωB97X-D3(BJ) finds that lower. Those states were tested for stability only in that functional, from which the others start. The d⁰ molecules of Cr, Ru and Os were tested too, unless a doubt says otherwise, but are taken as open shells only where all four functionals prefer that by 8 kJ/mol or more, since exact exchange favours it. Other singlet molecules are restricted and untested. r²SCAN has no exact exchange, and usually puts barriers too low. Spin–orbit coupling is left out, but for the levels of free O, OH and halogen atoms, which are from separate first-order PBE0 runs in our DFT code.", "CCSD(T)": "On restricted Hartree–Fock orbitals with a frozen core, in def2-TZVPP, plus MP2's change on going to def2-QZVPP. It isn't extrapolated to a complete basis. Transition metals' outer s and p shells, and the d shells of Ga to Br and In to I, are correlated in these valence bases with no counterpoise correction, which overbinds their saddles and complexes (by up to 26 kJ/mol, or 39%, in a few tests in MP2).", "thermal_terms": "Ideal gases at 1 bar, of rigid rotors with unscaled harmonic vibrations, each in one conformer. The entropy of modes under about 100 cm⁻¹ is damped by Grimme's formula. All the methods share these terms.", "rates": "Transition-state theory from the free reactants over each saddle, with Eckart's tunnelling. That is in series with their meeting, as hard spheres 5 Å across, and with the products' parting, by detailed balance with such a meeting (or for a single product, with its falling apart at kT/h). They're forward rates, in the limit of high pressure, with any complex in a steady state. An error of 10 kJ/mol changes one eightfold at 300 °C. The shared entropies' error can be tenfold too, and isn't in the spread."}, "known_errors": ["Against measurements on small molecules, ωB97M-V missed three of our five marks. Its reaction enthalpies are off by 7 kJ/mol on average (8%) in 27 cases with no transition metal, which passed, and by 20 (24%) in 14 with one, which missed. Its 16 rates of abstraction are off threefold on average, which passed. Its 12 other rates are off twentyfold, and their changes between like cases by 106%, which missed. The worst are its only two of transition metals: Ti(NMe2)4 with NH3 is ten million times too slow, for no known reason, and Fe(CO)4 with H2, which changes spin, 20,000 times too fast. Its 20 activation energies are off by 7 kJ/mol (42%), which missed. In that order CCSD(T), which lacks that Ti case, is off by 6%, 16%, elevenfold, eightfold and 21%. Four more cases have no calculated rate. Nearly all the rates are of silanes and germanes, and none is of Mo, W, Ru, Rh or Ir, nor of an exchange between centres, a silylation, an addition to an oxo or a transfer of O.", "In 47 random cases with a rate, most of them small, a separate search from other random starts gave one over ten times higher in 1 (2%), by 300,000 times, and over ten times lower in 2.", "DFT refines only the potential's lowest saddle for a stage, unless that fails. "], "molecules": {"MoO2I2": {"spin": "singlet", "charges_e": ["Mo +0.75"], "dipole_D": 1.74, "symmetry_number": 2}, "N2H4": {"spin": "singlet", "reacting_bonds": ["H–N 1.02 Å, order 0.99"], "dipole_D": 2.04, "symmetry_number": 2}, "MoO(NH2NH)(OH)I2": {"spin": "singlet", "reacting_bonds": ["Mo–N 1.96 Å, order 1.00; summed over that group's 2 donor atoms, 1.52", "H–O 0.96 Å, order 0.94"], "charges_e": ["Mo +0.73"], "dipole_D": 5.35, "symmetry_number": 1}}, "the_parted_bond_in_the_product": "H–N 4.10 Å, order 0.00", "reaction_enthalpy_at_298_K_kJ_mol": {"ωB97M-V": -50.6, "PW6B95-D3(BJ)": -50.1, "PBE0-D3(BJ)": -54.6, "r²SCAN-D4": -49.7, "CCSD(T)": -40.7, "range": "13.9 kJ/mol, 28% of their mean size", "signs": "agree"}, "of_which_zero_point_kJ_mol": 5.8, "reaction_entropy_at_298_K_J_mol_K": -175.3, "ωB97M-V_reaction_free_energy_at_1_bar_kJ_mol": {"100 °C": 14.8, "200 °C": 32.1, "300 °C": 49.1, "400 °C": 65.7}, "paths": [{"whole_spin": "singlet", "tries": 232, "path": "The lowest found. A lower one may exist.", "stages": [{"saddle_between": "the reactants' complex and the product, by descents in DFT", "imaginary_mode_cm-1": "1547i", "enthalpy_over_the_free_reactants_at_298_K_kJ_mol": {"ωB97M-V": 55.2, "PW6B95-D3(BJ)": 49.1, "PBE0-D3(BJ)": 41.7, "r²SCAN-D4": 37.5, "CCSD(T)": 56.0, "range": "18.5 kJ/mol, 39% of their mean size", "signs": "agree"}, "of_which_zero_point_kJ_mol": -4.2, "entropy_at_298_K_J_mol_K": -181.6, "parting": ["H–N 1.31 Å, order 0.38"], "forming": ["Mo–N 2.15 Å, order 0.68; summed over that group's 2 donor atoms, 0.99", "H–O 1.19 Å, order 0.53"], "charge_on_the_first_reactants_atoms_e": -0.21, "structure_Å": "Mo 0.00 0.00 0.00; I -1.09 1.29 -2.12; I -1.83 0.51 1.76; O -0.48 -1.46 -0.61; O 1.49 -0.41 0.90; N 0.89 2.18 0.22; H 1.43 2.57 0.99; H 0.40 2.89 -0.31; N 1.63 1.29 -0.58; H 1.82 1.63 -1.52; H 2.08 0.41 0.28"}], "lowest_complexes_found": [{"what": "the reactants' complex", "enthalpy_over_the_free_reactants_at_298_K_kJ_mol": {"ωB97M-V": -77.8, "PW6B95-D3(BJ)": -72.7, "PBE0-D3(BJ)": -77.9, "r²SCAN-D4": -78.5, "range": "5.8 kJ/mol, 8% of their mean size", "signs": "agree"}, "entropy_at_298_K_J_mol_K": -167.8, "parting": ["H–N 1.02 Å, order 0.98"], "forming": ["Mo–N 2.26 Å, order 0.49; summed over that group's 2 donor atoms, 0.54", "H–O 2.51 Å, order 0.00"], "charge_on_the_first_reactants_atoms_e": -0.27}]}], "rates": {"°C": [100, 200, 300, 400], "log10_rate_constant_cm3_per_molecule_and_s": {"ωB97M-V": [-22.8, -21.3, -20.3, -19.5], "PW6B95-D3(BJ)": [-22.0, -20.7, -19.7, -19.0], "PBE0-D3(BJ)": [-21.0, -19.9, -19.0, -18.4], "r²SCAN-D4": [-20.4, -19.4, -18.7, -18.1], "CCSD(T)": [-22.9, -21.4, -20.3, -19.5], "range": [2.5, 2.0, 1.6, 1.4]}, "ωB97M-V_log10_chance_per_collision": [-13.4, -12.0, -11.0, -10.2], "ωB97M-V_limited_at_300_°C_by": "a saddle", "ωB97M-V_tunnelling_factor_at_the_highest_saddle": [6.5, 2.9, 2.0, 1.6]}, "doubts": ["A single product has to lose its energy in collisions, so at a reactor's low pressure the rate can be far lower, or the product may fall apart in another way."], "run_times": ["search over shapes, conformers and spins, with the learned potential OrbMol-v2, 3 runs (5 to 11 atoms): 16 to 50 s each on 4 vCPUs (AMD EPYC).", "ωB97X-D3(BJ) relaxations and vibrations, and single points in four functionals, in PySCF, 2 runs (5 to 11 atoms): 438 to 1,895 s each on 8 vCPUs (AMD EPYC).", "ωB97X-D3(BJ) relaxations and vibrations, and single points in four functionals, in PySCF (6 atoms): 35 s on 4 vCPUs (AMD EPYC).", "search for a reaction's path, with the learned potential OrbMol-v2, 2 runs (11 atoms): 225 to 437 s each on 16 vCPUs (AMD EPYC).", "ωB97X-D3(BJ) saddle search and vibrations, and single points in four functionals, in PySCF (11 atoms): 2,783 s on 8 vCPUs (AMD EPYC).", "ωB97X-D3(BJ) relaxation of a complex, its vibrations, and single points in four functionals, in PySCF (11 atoms): 1,979 s on 8 vCPUs (AMD EPYC).", "CCSD(T) in a triple-zeta basis, and MP2 in that and a quadruple-zeta one, in PySCF, 2 runs (11 atoms): 2,510 to 4,202 s each on 32 vCPUs (AMD EPYC).", "CCSD(T) in a triple-zeta basis, and MP2 in that and a quadruple-zeta one, in PySCF (5 atoms): 1,362 s on 8 vCPUs (AMD EPYC).", "CCSD(T) in a triple-zeta basis, and MP2 in that and a quadruple-zeta one, in PySCF (6 atoms): 22 s on 4 vCPUs (AMD EPYC)."]}